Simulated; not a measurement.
{"series": "Adsorption of the compounds MCl4 on fluorinated monoclinic HfO₂(-111), with 18.3 F per nm², beyond DFT", "what_changes": "the central atom M", "about": "These values are gathered from the members' own records, and the series may have further members that aren't given here. A pair of members is compared in the methods that have both. The methods disagree on it if two put it in opposite orders, each by more than any stated margin, and it's otherwise too close to tell if one is within that margin. Signs are counted likewise. A percentage is null where the mean size is within the margin. Agreement between methods doesn't show that they're right.", "quantities": [{"quantity": "adsorption energy, in eV", "methods_and_checks": ["Plane-wave PAW DFT, with one adsorbate in a periodic slab's cell. A learned potential proposed the poses, r²SCAN+rVV10 relaxed the best, and the other functionals took its lowest structure, which they relaxed again on metals and left as it was elsewhere, so another form may be lower in them. Each value is for the lowest structure found in which the adsorbate stays whole, counted from the clean slab and the free adsorbate, and is negative for binding. A member that reacted in every start, or in effect in its lowest structure, is missing. Reactions weren't searched for and no barrier was calculated, so a member with no remark on a lower product may be only metastable too. Members can also differ in their cell, as each one's coverage shows, and unlike surfaces in their slab's thickness and in how fully they're ended. The methods beyond DFT are single points on r²SCAN+rVV10's structures. The RPA takes the whole slab and PBEsol's orbitals, and rSE adds renormalised single excitations. A CCSD(T)-corrected value is RPA+rSE's on the slab, or failing that r²SCAN+rVV10's, plus CCSD(T)'s difference from it on a capped cluster."], "members": [{"member": "SiCl4", "note": "0.8 per nm²; no bond to the surface; counted from a metastable form of the clean slab; in r²SCAN+rVV10 its class is unchecked against measurements; in RPA+rSE its class is unchecked against measurements", "RPA+rSE": -0.42, "RPA": -0.34, "r²SCAN+rVV10": -0.46, "rev-vdW-DF2": -0.35, "RPBE-D3": -0.37, "HSE06-D3": -0.58, "ωB97M-V": -0.5}, {"member": "TiCl4", "note": "0.8 per nm²; Cl bonded to the surface's Hf at 2.46 Å, with 1 Ti–Cl bond much stretched, with 3 Hf–F bonds of the slab opened; counted from a metastable form of the clean slab; in r²SCAN+rVV10 its class is unchecked against measurements; its own record has a doubt; in RPA+rSE its class is unchecked against measurements", "RPA+rSE": -1.23, "RPA": -0.99, "r²SCAN+rVV10": -1.04, "rev-vdW-DF2": -0.67, "RPBE-D3": -0.37, "HSE06-D3": -1.23, "ωB97M-V": -1.1}, {"member": "ZrCl4", "note": "0.8 per nm²; Cl bonded to the surface's Hf at 2.49 Å, with 1 Zr–Cl bond much stretched, with 1 Hf–F bond of the slab opened; counted from a metastable form of the clean slab; in r²SCAN+rVV10 its class is unchecked against measurements; its own record has a doubt; in RPA+rSE its class is unchecked against measurements", "RPA+rSE": -1.15, "RPA": -0.91, "r²SCAN+rVV10": -1.06, "rev-vdW-DF2": -0.66, "RPBE-D3": -0.3, "HSE06-D3": -1.15, "ωB97M-V": -1.17}, {"member": "HfCl4", "note": "0.8 per nm²; Cl bonded to the surface's Hf at 2.48 Å, with 1 Hf–Cl bond much stretched, with 3 Hf–F bonds of the slab opened; counted from a metastable form of the clean slab; in r²SCAN+rVV10 its class is unchecked against measurements; its own record has a doubt; in RPA+rSE its class is unchecked against measurements", "RPA+rSE": -1.57, "RPA": -1.45, "r²SCAN+rVV10": -1.52, "rev-vdW-DF2": -1.1, "RPBE-D3": -0.78, "HSE06-D3": -1.71, "ωB97M-V": -1.63}], "agreement": {"margin": 0.05, "all methods": {"on_each_member's_sign": {"agree": 4, "disagree": 0}, "on_each_pair's_order": {"agree": 3, "disagree": 2, "too_close_to_tell": 1}}, "RPA against RPA+rSE": {"on_each_member's_sign": {"agree": 4, "disagree": 0}, "on_each_pair's_order": {"agree": 6, "disagree": 0}, "mean_difference": 0.17, "mean_absolute_difference_as_percent_of_the_mean_size": 15.6, "mean_absolute_difference_in_changes_between_members_as_percent_of_their_mean_size": 17.0}, "r²SCAN+rVV10 against RPA+rSE": {"on_each_member's_sign": {"agree": 4, "disagree": 0}, "on_each_pair's_order": {"agree": 5, "disagree": 0, "too_close_to_tell": 1}, "mean_difference": 0.0725, "mean_absolute_difference_as_percent_of_the_mean_size": 8.5, "mean_absolute_difference_in_changes_between_members_as_percent_of_their_mean_size": 20.7}, "rev-vdW-DF2 against RPA+rSE": {"on_each_member's_sign": {"agree": 4, "disagree": 0}, "on_each_pair's_order": {"agree": 5, "disagree": 0, "too_close_to_tell": 1}, "mean_difference": 0.397, "mean_absolute_difference_as_percent_of_the_mean_size": 36.4, "mean_absolute_difference_in_changes_between_members_as_percent_of_their_mean_size": 42.2}, "RPBE-D3 against RPA+rSE": {"on_each_member's_sign": {"agree": 4, "disagree": 0}, "on_each_pair's_order": {"agree": 4, "disagree": 1, "too_close_to_tell": 1}, "mean_difference": 0.637, "mean_absolute_difference_as_percent_of_the_mean_size": 58.4, "mean_absolute_difference_in_changes_between_members_as_percent_of_their_mean_size": 70.5}, "HSE06-D3 against RPA+rSE": {"on_each_member's_sign": {"agree": 4, "disagree": 0}, "on_each_pair's_order": {"agree": 6, "disagree": 0}, "mean_difference": -0.075, "mean_absolute_difference_as_percent_of_the_mean_size": 6.9, "mean_absolute_difference_in_changes_between_members_as_percent_of_their_mean_size": 17.6}, "ωB97M-V against RPA+rSE": {"on_each_member's_sign": {"agree": 4, "disagree": 0}, "on_each_pair's_order": {"agree": 5, "disagree": 1}, "mean_difference": -0.0075, "mean_absolute_difference_as_percent_of_the_mean_size": 6.6, "mean_absolute_difference_in_changes_between_members_as_percent_of_their_mean_size": 19.0}}}]}